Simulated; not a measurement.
{"series": "Ordered monolayers: R–C≡CH → RCC* + ½ H₂; bare Ag(111); 4.63 molecules per nm²", "what_changes": "the tail", "about": "These values are gathered from the members' own records, and the series may have further members that aren't given here. A pair of members is compared in the methods that have both. The methods disagree on it if two put it in opposite orders, each by more than any stated margin, and it's otherwise too close to tell if one is within that margin. Signs are counted likewise. A percentage is null where the mean size is within the margin. Agreement between methods doesn't show that they're right.", "quantities": [{"quantity": "the energy of the equation, per molecule, in eV", "methods_and_checks": ["Plane-wave PAW DFT in VASP 6.6.1, at 0 K with no vibrations. rev-vdW-DF2 relaxed the structures, and r²SCAN+rVV10, optB88-vdW and BEEF-vdW are single points on those. These calculations missed our marks against measured monolayers, as their changes of work function are off by 69 to 87%, mostly too negative, and their energies are unchecked. A second, harder search of 55 random layers found a packing over 0.1 eV lower for 3 of them, by up to 0.3 eV (16%). It moved their changes of work function, which depend strongly on the packing, by about 0.14 eV (12%) on average, and by up to 1.6 eV."], "members": [{"member": "R = butyl", "rev-vdW-DF2": -0.33, "r²SCAN+rVV10": -0.49, "optB88-vdW": -0.46, "BEEF-vdW": 0.08}, {"member": "R = phenyl", "rev-vdW-DF2": -0.46, "r²SCAN+rVV10": -0.62, "optB88-vdW": -0.57, "BEEF-vdW": -0.05}, {"member": "R = octyl", "rev-vdW-DF2": -0.67, "r²SCAN+rVV10": -0.85, "optB88-vdW": -0.94, "BEEF-vdW": -0.16}, {"member": "R = dodecyl", "rev-vdW-DF2": -1.02, "r²SCAN+rVV10": -1.2, "optB88-vdW": -1.43, "BEEF-vdW": -0.41}, {"member": "R = octadecyl", "rev-vdW-DF2": -1.54, "r²SCAN+rVV10": -1.73, "optB88-vdW": -2.16, "BEEF-vdW": -0.78}], "agreement": {"margin": 0.1, "all methods": {"on_each_member's_sign": {"agree": 3, "disagree": 0, "too_close_to_tell": 2}, "on_each_pair's_order": {"agree": 10, "disagree": 0}}, "r²SCAN+rVV10 against rev-vdW-DF2": {"on_each_member's_sign": {"agree": 5, "disagree": 0}, "on_each_pair's_order": {"agree": 10, "disagree": 0}, "mean_difference": -0.174, "mean_absolute_difference_as_percent_of_the_mean_size": 21.6, "mean_absolute_difference_in_changes_between_members_as_percent_of_their_mean_size": 2.7}, "optB88-vdW against rev-vdW-DF2": {"on_each_member's_sign": {"agree": 5, "disagree": 0}, "on_each_pair's_order": {"agree": 10, "disagree": 0}, "mean_difference": -0.308, "mean_absolute_difference_as_percent_of_the_mean_size": 38.3, "mean_absolute_difference_in_changes_between_members_as_percent_of_their_mean_size": 43.6}, "BEEF-vdW against rev-vdW-DF2": {"on_each_member's_sign": {"agree": 3, "disagree": 0, "too_close_to_tell": 2}, "on_each_pair's_order": {"agree": 10, "disagree": 0}, "mean_difference": 0.54, "mean_absolute_difference_as_percent_of_the_mean_size": 67.2, "mean_absolute_difference_in_changes_between_members_as_percent_of_their_mean_size": 30.2}}}, {"quantity": "the change of work function, in eV", "methods_and_checks": ["Plane-wave PAW DFT in VASP 6.6.1, at 0 K with no vibrations. rev-vdW-DF2 relaxed the structures, and r²SCAN+rVV10, optB88-vdW and BEEF-vdW are single points on those. These calculations missed our marks against measured monolayers, as their changes of work function are off by 69 to 87%, mostly too negative, and their energies are unchecked. A second, harder search of 55 random layers found a packing over 0.1 eV lower for 3 of them, by up to 0.3 eV (16%). It moved their changes of work function, which depend strongly on the packing, by about 0.14 eV (12%) on average, and by up to 1.6 eV."], "members": [{"member": "R = butyl", "rev-vdW-DF2": -1.6, "r²SCAN+rVV10": -1.59, "optB88-vdW": -1.52, "BEEF-vdW": -1.41}, {"member": "R = phenyl", "rev-vdW-DF2": -1.5, "r²SCAN+rVV10": -1.48, "optB88-vdW": -1.47, "BEEF-vdW": -1.32}, {"member": "R = octyl", "rev-vdW-DF2": -1.6, "r²SCAN+rVV10": -1.59, "optB88-vdW": -1.56, "BEEF-vdW": -1.41}, {"member": "R = dodecyl", "rev-vdW-DF2": -1.59, "r²SCAN+rVV10": -1.59, "optB88-vdW": -1.59, "BEEF-vdW": -1.41}, {"member": "R = octadecyl", "rev-vdW-DF2": -1.6, "r²SCAN+rVV10": -1.59, "optB88-vdW": -1.56, "BEEF-vdW": -1.41}], "agreement": {"margin": 0.3, "all methods": {"on_each_member's_sign": {"agree": 5, "disagree": 0}, "on_each_pair's_order": {"agree": 0, "disagree": 0, "too_close_to_tell": 10}}, "r²SCAN+rVV10 against rev-vdW-DF2": {"on_each_member's_sign": {"agree": 5, "disagree": 0}, "on_each_pair's_order": {"agree": 0, "disagree": 0, "too_close_to_tell": 10}, "mean_difference": 0.01, "mean_absolute_difference_as_percent_of_the_mean_size": 0.6, "mean_absolute_difference_in_changes_between_members_as_percent_of_their_mean_size": null}, "optB88-vdW against rev-vdW-DF2": {"on_each_member's_sign": {"agree": 5, "disagree": 0}, "on_each_pair's_order": {"agree": 0, "disagree": 0, "too_close_to_tell": 10}, "mean_difference": 0.038, "mean_absolute_difference_as_percent_of_the_mean_size": 2.4, "mean_absolute_difference_in_changes_between_members_as_percent_of_their_mean_size": null}, "BEEF-vdW against rev-vdW-DF2": {"on_each_member's_sign": {"agree": 5, "disagree": 0}, "on_each_pair's_order": {"agree": 0, "disagree": 0, "too_close_to_tell": 10}, "mean_difference": 0.186, "mean_absolute_difference_as_percent_of_the_mean_size": 11.8, "mean_absolute_difference_in_changes_between_members_as_percent_of_their_mean_size": null}}}]}